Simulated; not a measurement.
{"series": "Covers on the 0.72 nm (100) film of NiAl (CsCl type) with both faces ending in Al", "what_changes": "the element on its upper face, at 6.1 atoms per nm²", "about": "These values are gathered from the members' own records, and the series may have further members that aren't given here. A pair of members is compared in the methods that have both. The methods disagree on it if two put it in opposite orders, each by more than any stated margin, and it's otherwise too close to tell if one is within that margin. Signs are counted likewise. A percentage is null where the mean size is within the margin. Agreement between methods doesn't show that they're right.", "quantities": [{"quantity": "the change in the ballistic conductance along [010], in % of the bare film's", "methods_and_checks": ["Plane-wave DFT in VASP, for perfect, free-standing cuts through the crystal, relaxed in r²SCAN, and scaled to each other method's lattice. The cover has one atom in every 2 repeats of the bare film, or 6.1 per nm². It's perfectly ordered, so it changes the bands but scatters nothing. Its atoms lie 4.0 Å apart, in rows that are 4.0 Å apart and run at 45° to [010] and 0° to [011]. Sizes are nominal. The ballistic conductance counts the open channels at 300 K, and isn't a resistivity. It hasn't been checked against measurements."], "members": [{"member": "Cl", "note": "Of the bare film. It has moments in r²SCAN, unlike the bulk in these runs. r²SCAN tends to overestimate a metal's moments, so they may be too large or spurious. Of the bare film. Only r²SCAN's values are of a state with spin, as the other methods' final runs have none, which is part of their spread. Of the bare film. Of the bare film. In r²SCAN its moments gain under 5 meV, and weren't checked on denser k-points, so the state with no spin may be as low. Of the bare film. In r²SCAN two starts ended in different states of the spins. ", "r²SCAN": -33.0, "PBEsol": -36.0, "RPBE": -35.0}, {"member": "F", "note": "It has moments in r²SCAN, unlike the bulk in these runs. r²SCAN tends to overestimate a metal's moments, so they may be too large or spurious. Only r²SCAN's values are of a state with spin, as the other methods' final runs have none, which is part of their spread. In r²SCAN its moments gain under 5 meV, and weren't checked on denser k-points, so the state with no spin may be as low. In r²SCAN two starts ended in different states of the spins. ", "r²SCAN": -26.0, "PBEsol": -36.0, "RPBE": -36.0}, {"member": "H", "note": "Of the bare film. It has moments in r²SCAN, unlike the bulk in these runs. r²SCAN tends to overestimate a metal's moments, so they may be too large or spurious. Of the bare film. Only r²SCAN's values are of a state with spin, as the other methods' final runs have none, which is part of their spread. Of the bare film. Of the bare film. In r²SCAN its moments gain under 5 meV, and weren't checked on denser k-points, so the state with no spin may be as low. Of the bare film. In r²SCAN two starts ended in different states of the spins. ", "r²SCAN": -32.0, "PBEsol": -36.0, "RPBE": -36.0}, {"member": "N", "note": "In r²SCAN two starts ended in different states of the spins. Of the bare film. It has moments in r²SCAN, unlike the bulk in these runs. r²SCAN tends to overestimate a metal's moments, so they may be too large or spurious. Of the bare film. Only r²SCAN's values are of a state with spin, as the other methods' final runs have none, which is part of their spread. Of the bare film. Of the bare film. In r²SCAN its moments gain under 5 meV, and weren't checked on denser k-points, so the state with no spin may be as low.", "r²SCAN": -33.0, "PBEsol": -35.0, "RPBE": -33.0}, {"member": "O", "note": "Of the bare film. It has moments in r²SCAN, unlike the bulk in these runs. r²SCAN tends to overestimate a metal's moments, so they may be too large or spurious. Of the bare film. Only r²SCAN's values are of a state with spin, as the other methods' final runs have none, which is part of their spread. Of the bare film. Of the bare film. In r²SCAN its moments gain under 5 meV, and weren't checked on denser k-points, so the state with no spin may be as low. Of the bare film. In r²SCAN two starts ended in different states of the spins. ", "r²SCAN": -26.0, "PBEsol": -32.0, "RPBE": -32.0}], "agreement": {"margin": 3.0, "all methods": {"on_each_member's_sign": {"agree": 5, "disagree": 0}, "on_each_pair's_order": {"agree": 1, "disagree": 0, "too_close_to_tell": 9}}, "PBEsol against r²SCAN": {"on_each_member's_sign": {"agree": 5, "disagree": 0}, "on_each_pair's_order": {"agree": 2, "disagree": 0, "too_close_to_tell": 8}, "mean_difference": -5.0, "mean_absolute_difference_as_percent_of_the_mean_size": 16.7, "mean_absolute_difference_in_changes_between_members_as_percent_of_their_mean_size": 90.5}, "RPBE against r²SCAN": {"on_each_member's_sign": {"agree": 5, "disagree": 0}, "on_each_pair's_order": {"agree": 1, "disagree": 0, "too_close_to_tell": 9}, "mean_difference": -4.4, "mean_absolute_difference_as_percent_of_the_mean_size": 14.7, "mean_absolute_difference_in_changes_between_members_as_percent_of_their_mean_size": 114.3}}}, {"quantity": "the change in the ballistic conductance along [011], in % of the bare film's", "methods_and_checks": ["Plane-wave DFT in VASP, for perfect, free-standing cuts through the crystal, relaxed in r²SCAN, and scaled to each other method's lattice. The cover has one atom in every 2 repeats of the bare film, or 6.1 per nm². It's perfectly ordered, so it changes the bands but scatters nothing. Its atoms lie 4.0 Å apart, in rows that are 4.0 Å apart and run at 45° to [010] and 0° to [011]. Sizes are nominal. The ballistic conductance counts the open channels at 300 K, and isn't a resistivity. It hasn't been checked against measurements."], "members": [{"member": "Cl", "note": "Of the bare film. It has moments in r²SCAN, unlike the bulk in these runs. r²SCAN tends to overestimate a metal's moments, so they may be too large or spurious. Of the bare film. Only r²SCAN's values are of a state with spin, as the other methods' final runs have none, which is part of their spread. Of the bare film. Of the bare film. In r²SCAN its moments gain under 5 meV, and weren't checked on denser k-points, so the state with no spin may be as low. Of the bare film. In r²SCAN two starts ended in different states of the spins. ", "r²SCAN": -30.0, "PBEsol": -34.0, "RPBE": -34.0}, {"member": "F", "note": "It has moments in r²SCAN, unlike the bulk in these runs. r²SCAN tends to overestimate a metal's moments, so they may be too large or spurious. Only r²SCAN's values are of a state with spin, as the other methods' final runs have none, which is part of their spread. In r²SCAN its moments gain under 5 meV, and weren't checked on denser k-points, so the state with no spin may be as low. In r²SCAN two starts ended in different states of the spins. ", "r²SCAN": -24.0, "PBEsol": -35.0, "RPBE": -35.0}, {"member": "H", "note": "Of the bare film. It has moments in r²SCAN, unlike the bulk in these runs. r²SCAN tends to overestimate a metal's moments, so they may be too large or spurious. Of the bare film. Only r²SCAN's values are of a state with spin, as the other methods' final runs have none, which is part of their spread. Of the bare film. Of the bare film. In r²SCAN its moments gain under 5 meV, and weren't checked on denser k-points, so the state with no spin may be as low. Of the bare film. In r²SCAN two starts ended in different states of the spins. ", "r²SCAN": -29.0, "PBEsol": -34.0, "RPBE": -33.0}, {"member": "N", "note": "In r²SCAN two starts ended in different states of the spins. Of the bare film. It has moments in r²SCAN, unlike the bulk in these runs. r²SCAN tends to overestimate a metal's moments, so they may be too large or spurious. Of the bare film. Only r²SCAN's values are of a state with spin, as the other methods' final runs have none, which is part of their spread. Of the bare film. Of the bare film. In r²SCAN its moments gain under 5 meV, and weren't checked on denser k-points, so the state with no spin may be as low.", "r²SCAN": -34.0, "PBEsol": -37.0, "RPBE": -35.0}, {"member": "O", "note": "Of the bare film. It has moments in r²SCAN, unlike the bulk in these runs. r²SCAN tends to overestimate a metal's moments, so they may be too large or spurious. Of the bare film. Only r²SCAN's values are of a state with spin, as the other methods' final runs have none, which is part of their spread. Of the bare film. Of the bare film. In r²SCAN its moments gain under 5 meV, and weren't checked on denser k-points, so the state with no spin may be as low. Of the bare film. In r²SCAN two starts ended in different states of the spins. ", "r²SCAN": -23.0, "PBEsol": -29.0, "RPBE": -29.0}], "agreement": {"margin": 3.0, "all methods": {"on_each_member's_sign": {"agree": 5, "disagree": 0}, "on_each_pair's_order": {"agree": 3, "disagree": 0, "too_close_to_tell": 7}}, "PBEsol against r²SCAN": {"on_each_member's_sign": {"agree": 5, "disagree": 0}, "on_each_pair's_order": {"agree": 3, "disagree": 0, "too_close_to_tell": 7}, "mean_difference": -5.8, "mean_absolute_difference_as_percent_of_the_mean_size": 20.7, "mean_absolute_difference_in_changes_between_members_as_percent_of_their_mean_size": 64.3}, "RPBE against r²SCAN": {"on_each_member's_sign": {"agree": 5, "disagree": 0}, "on_each_pair's_order": {"agree": 3, "disagree": 0, "too_close_to_tell": 7}, "mean_difference": -5.2, "mean_absolute_difference_as_percent_of_the_mean_size": 18.6, "mean_absolute_difference_in_changes_between_members_as_percent_of_their_mean_size": 78.6}}}]}